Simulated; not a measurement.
{"what": "One F atom of 25 eV hits bare Ru(0001), along the normal, as an ion from a plasma would", "aimed_at": "a point 0.1 Å from the highest Ru atom", "series": "Other records change one of the energy, the projectile, the angle, the aim and the surface.", "method": "Born–Oppenheimer dynamics on r²SCAN forces from plane-wave PAW DFT in VASP, at a cutoff of 400 eV, with the PAW files Ru_sv_GW and F_GW_new, the Γ point, Gaussian smearing of 0.2 eV and no dipole correction. Our script moved the atoms by velocity Verlet, with a varying time step. The slab was relaxed in r²SCAN, to forces of 0.02 eV/Å, and starts at rest, with no thermal or zero-point motion. The F arrives as a neutral atom with 25 eV far from the surface, and stands for an ion that has been neutralised on its way in. It starts 1.0 Å beyond a bond's length, without spin, which the metal would soon quench, and at the speed that gives the total energy of the spin-polarised atom far away. The atoms at the slab's back are on weak springs, with friction and a mass of at least 16 daltons, so that they take up the shock as a deep solid would. Atoms over 5.3 Å to the side of the first contact have a weaker friction, which takes up what would have spread sideways, unless the projectile has touched them or they're off their sites. Spin-polarised states are tried as atoms come loose, but only for H and for those with two or more unpaired electrons when free, and not always for fast ones, which can be taken out from 1 Å beyond a bond's length. If a trial's state is lower, and the atom or group that gains the moment is loose, that gets the difference back as motion, having been pulled back by too high a state. Otherwise the difference is lost. Whatever comes clear of the slab is taken out of the cell, and its energy is corrected for the rest of its way by calculating it and the slab apart. The run ends 60 fs after the last atom had 1 eV or was on its way out, or at a limit of time or steps. It goes on for up to 510 fs after the hardest collision while a halogen, or a projectile heavier than He, is driven in and most of the energy is potential, since it may then rebound. If a bond has changed, an atom other than H is over 2 Å from its place, or the slab has gained or lost an atom, it's then relaxed with its back held, which is a sudden quench.", "surface": "The slab was cut from the bulk crystal, with 5 atomic layers. The lowest 2 are held at the bulk's places. For this impact it was repeated sideways, to 2.33 times the area. The cell is Ru₁₄₀, over 176 Å², and 8.4 Å thick. Here only 28 atoms count as its back, and the rest are free.", "known_errors": "This is one trajectory, and no yield or mean. The first collision changes smoothly with the aim and the energy, but what leaves and what damage stays can change wholly with a shift of a few tenths of an Å, as a real surface's vibrations would bring. The surface is undamaged, where one under a plasma is soon disordered. The electrons stay in their ground state, so an ion's neutralisation energy and any heating of the electrons are left out. The usual cells' sizes and frictions were tested with the learned potential NEP89 and a ZBL repulsion, on 780 impacts of Ar at 25 to 75 eV on 13 surfaces, against cells of about 800 to 1,500 atoms, which for the amorphous ones were wider but no deeper. The projectile's fate was the same in 97%, and the energy that it kept differed by a mean 0.4% of the impact's. Where either cell lost an atom off its top, both lost as many in about 70%. The counts of broken bonds differed by 28% of their mean. This sort of impact hasn't been checked against measurements.", "depths": "Depths count down from the host's top, which is the highest atom of its own elements in the slab at rest, outside any loose molecule, and are negative above that. Bonds are judged by distance.", "first_atoms_near_the_line_of_flight_in_r²SCAN": [{"atom": "Ru", "depth_Å": 0.0, "off_the_line_by_Å": 0.1, "bonded_to": "9 Ru", "its_shortest_bond_Å": 2.57, "Bader_charge_e": -0.06}, {"atom": "Ru", "depth_Å": 2.05, "off_the_line_by_Å": 1.48, "bonded_to": "12 Ru", "its_shortest_bond_Å": 2.57, "Bader_charge_e": 0.07}, {"atom": "Ru", "depth_Å": 2.05, "off_the_line_by_Å": 1.54, "bonded_to": "12 Ru", "its_shortest_bond_Å": 2.57, "Bader_charge_e": 0.07}, {"atom": "Ru", "depth_Å": 2.05, "off_the_line_by_Å": 1.65, "bonded_to": "12 Ru", "its_shortest_bond_Å": 2.57, "Bader_charge_e": 0.07}], "outcome_in_r²SCAN": "The F is reflected, and keeps 11.21 eV (44.9% of its energy). Nothing else leaves within 132 fs. No bond is left broken or new.", "the_trajectory_in_r²SCAN": {"fs": 132, "steps": 63, "the_projectile's_greatest_depth_Å": -1.13, "its_closest_approaches_Å": {"Ru": 1.17}, "what_came_clear": [{"what": "F", "through": "the top", "clear_after_fs": 25, "kinetic_energy_far_away_eV": 11.21, "degrees_from_the_normal": 14, "turned_by_degrees": 166, "cost_of_the_rest_of_its_way_when_taken_out_eV": 2.25}], "greatest_kinetic_energy_of_one_of_the_slab's_atoms_eV": {"Ru": {"in_the_trajectory": 13.58, "from_a_head-on_collision_of_two_free_atoms": 13.32}}, "where_the_energy_is_at_the_end_eV": {"the_motion_of_all_that_left": 11.21, "the_motion_of_all_that_stayed": 5.39, "potential_energy": 7.96, "taken_up_by_friction": 0.5, "lost_by_the_total's_error": -0.05}, "some_steps": {"columns": ["fs", "the projectile's depth, Å", "its kinetic energy, eV", "its nearest atom, Å", "the slab's kinetic energy, eV", "the potential energy, eV"], "rows": [[0.5, -2.96, 27.01, "Ru 2.96", 0.0, -2.01], [4.3, -2.33, 28.39, "Ru 2.33", 0.0, -3.41], [8.0, -1.7, 28.12, "Ru 1.70", 0.0, -3.22], [12.4, -1.14, 1.35, "Ru 1.17", 3.0, 20.88], [14.6, -1.2, 6.24, "Ru 1.31", 10.35, 8.28], [20.1, -1.83, 14.6, "Ru 2.23", 12.82, -2.37], [25.4, -2.44, 13.46, "Ru 3.10", 9.58, 2.05], [66.0, null, null, null, 4.77, 9.08], [107.6, null, null, null, 3.57, 10.12]]}}, "the_hardest_collision": {"about": "The step with the greatest force on the projectile, before anything had left. Its potential energy counts from the slab at rest and the projectile far away, and is a single point in each method on r²SCAN's structures. ", "fs": 12.4, "depth_Å": -1.14, "nearest_atom": "Ru", "distance_Å": 1.17, "r²SCAN_force_eV_per_Å": 123.4, "the_projectile's_kinetic_energy_eV": 1.35, "potential_energy_eV": {"r²SCAN": 20.88, "r²SCAN+rVV10": 20.75, "PBEsol": 20.04, "RPBE": 21.55}, "the_methods'_spread": "1.51 eV, which is 6% of the impact's energy"}, "starting_structure": {"about": "36 atoms at and beneath the first contact, relaxed in r²SCAN. All places are in Cartesian Å, with x and y from the aim, and z from the host's top. The line of flight crosses x = y = 0 at z = 0.00.", "cell": [[9.343, -10.788, 0.0], [14.014, 2.697, 0.0], [0.0, 0.0, 22.4]], "atoms": ["Ru -0.09 -0.03 0.00", "Ru 2.24 1.31 0.00", "Ru 2.24 -1.38 0.00", "Ru -0.09 2.66 0.00", "Ru -0.09 -2.73 0.00", "Ru -2.43 1.31 0.00", "Ru -2.43 -1.38 0.00", "Ru 4.58 -0.03 0.00", "Ru 2.24 4.01 0.00", "Ru 2.24 -4.08 0.00", "Ru -2.43 4.01 0.00", "Ru -2.43 -4.08 0.00", "Ru -4.77 -0.03 0.00", "Ru 4.58 2.66 0.00", "Ru 4.58 -2.73 0.00", "Ru -0.09 5.36 0.00", "Ru -0.09 -5.43 0.00", "Ru 0.68 1.31 -2.05", "Ru 0.68 -1.38 -2.05", "Ru -1.65 -0.03 -2.05", "Ru 3.02 -0.03 -2.05", "Ru -1.65 2.66 -2.05", "Ru -1.65 -2.73 -2.05", "Ru 3.02 2.66 -2.05", "Ru 0.68 4.01 -2.05", "Ru 3.02 -2.73 -2.05", "Ru 0.68 -4.08 -2.05", "Ru -3.99 1.31 -2.05", "Ru -3.99 -1.38 -2.05", "Ru -0.09 -0.03 -4.20", "Ru 2.24 1.31 -4.20", "Ru 2.24 -1.38 -4.20", "Ru -0.09 2.66 -4.20", "Ru -0.09 -2.73 -4.20", "Ru -2.43 1.31 -4.20", "Ru -2.43 -1.38 -4.20"]}, "run_times": ["a relaxation in VASP, with no result: 5,925 s on 32 vCPUs (AMD EPYC).", "r²SCAN relaxation in VASP (140 atoms): 9,055 s on 32 vCPUs (Intel Xeon).", "single points of a free atom or molecule in VASP, in several spin states (r²SCAN) (1 atoms): 80 s on 16 vCPUs (AMD EPYC).", "a leg of a r²SCAN trajectory in VASP, 2 runs (141 atoms): 8,942 to 12,187 s each on 32 vCPUs (AMD EPYC).", "single points in VASP (r²SCAN, r²SCAN+rVV10, PBEsol, RPBE), 2 runs (140 to 141 atoms): 1,601 to 3,000 s each on 32 vCPUs (AMD EPYC).", "single points of a free atom or molecule in VASP, in several spin states (r²SCAN, r²SCAN+rVV10, PBEsol, RPBE) (1 atoms): 267 s on 16 vCPUs (AMD EPYC).", "r²SCAN single point in VASP, with Bader's charges by critic2 (140 atoms): 2,023 s on 32 vCPUs (AMD EPYC)."]}